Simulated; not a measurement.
{"formula": "V3WSe8", "space_group": "Cm", "property": "spontaneous polarisation and its reversal", "method": {"name": "r²SCAN+rVV10, with a search for a non-polar structure from which the Berry phase could be followed, at 0 K", "program": "The DFT code, with our own scripts for that search", "known_error": "The search can miss a real ferroelectric, as in our tests it did NaNO₂, which reverses by turning its groups."}, "notes": ["The values leave out spin–orbit coupling.", "The remaining notes are on the crystal's structure and ground state.", "r²SCAN+rVV10 can choose the wrong magnetic order, or give one to a crystal that really has none."], "caution": "The crystal's structure or ground state is in some doubt; see the notes after the results.", "values": {"spontaneous_polarisation_μC_per_cm2": null, "switching_barrier_upper_bound_meV_per_atom": null, "polar_well_depth_upper_bound_meV_per_atom": null, "ideal_switching_field_upper_bound_MV_per_cm": null}, "structure": {"cell": {"a": 12.991, "b": 3.32, "c": 11.542, "beta": 98.62}, "sites": [["V", "2a", 0, 0, 0], ["V", "2a", 0.0006, 0, 0.5057], ["V", "2a", 0.5, 0, 0.2512], ["W", "2a", 0.5004, 0, 0.7443], ["Se", "2a", 0.1225, 0, 0.3556], ["Se", "2a", 0.1263, 0, 0.8549], ["Se", "2a", 0.3736, 0, 0.5577], ["Se", "2a", 0.3769, 0, 0.0639], ["Se", "2a", 0.6234, 0, 0.1054], ["Se", "2a", 0.6279, 0, 0.601], ["Se", "2a", 0.8743, 0, 0.8119], ["Se", "2a", 0.878, 0, 0.3147]], "relaxed_in": "r²SCAN+rVV10", "starting_structure": "a guess, made by putting other elements into another crystal's structure, and relaxing or resizing it with learned potentials"}, "ground_state": {"method": "r²SCAN+rVV10", "program": "dft", "energy_above_hull_meV_per_atom": 21, "magnetic_order": "antiferromagnetic"}, "notes_on_the_results": {"notes": ["In r²SCAN+rVV10 the crystal's own gap is only 0.09 eV, under our limit of 0.15 eV, below which a Berry phase may not be converged.", "No polarisation is given. It would be the change from a non-polar structure that lies halfway between the crystal and a copy with its whole polarisation reversed. No such structure was found in the crystal's own cell that the atoms could reach by moving directly, without colliding. A non-polar structure that leads to no such copy may still lie nearby. Each atom is taken straight to a nearby place of its kind in the reversed copy, so routes on which a group turns far, and most on which layers slide, aren't tried. Nor are those in which spins turn over, or electrons hop between atoms.", "The remaining notes are on the crystal's structure and ground state.", "Calculated moments can open a gap as narrow as this crystal's in one that is really a metal, as r²SCAN's do in TaSe₂, though a real gap may also be wider."]}}